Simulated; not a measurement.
{"formula": "FrPoF6", "space_group": "R-3m", "property": "magnetic ground state among collinear orders", "method": {"name": "r²SCAN", "program": "dft", "known_error": "On insulators without a U in our tests, it told rightly whether a magnet has a net moment or is an antiferromagnet in 124 of 135, missed measured ordered moments by 0.4 μB on average, and gave an order to 9 of 22 that really have none."}, "notes": ["The moments are spins alone, and a site's is that within a sphere whose radius is about 0.4 of its atom's shortest bond.", "The values leave out spin–orbit coupling.", "Nearly all the compounds of Fr and Po from which the hull is built are copies of like elements' compounds, so a missing competing phase is likelier than usual."], "caution": "Some of these results are doubtful; see the notes after them.", "values": {"magnetic_order": "antiferromagnetic", "kind_of_order_is_decided_in_this_method": true, "net_moment_μB_per_formula_unit": 0.0, "site_moments_μB": {"Po": [0.11, -0.11], "F": [0.13, -0.13]}, "list_of_orders": [{"order": "the ground state's order (spins opposed in 1/3 of the F–F pairs at 3.19 Å)", "energy_meV_per_magnetic_atom": -0.3}, {"order": "spins opposed in half of the F–F pairs at 3.19 Å", "energy_meV_per_magnetic_atom": -0.3}, {"order": "spins opposed in 2/3 of the F–F pairs at 3.19 Å", "energy_meV_per_magnetic_atom": -0.3}, {"order": "spins opposed in all of the F–F pairs at 3.19 Å", "energy_meV_per_magnetic_atom": -0.2}, {"order": "parallel spins", "energy_meV_per_magnetic_atom": 0}]}, "structure": {"cell": {"a": 8.346, "c": 8.448}, "sites": [["Fr", "3a", 0, 0, 0], ["Po", "3b", 0, 0, 0.5], ["F", "18h", 0.1141, 0.8859, 0.6447]], "relaxed_in": "r²SCAN", "starting_structure": "a guess, made by putting other elements into another crystal's structure, with its cell estimated from like compounds, by learned potentials and a fit to DFT's volumes"}, "ground_state": {"method": "r²SCAN", "program": "dft", "energy_above_hull_meV_per_atom": 0}, "notes_on_the_results": {"notes": ["By their coarse meshes of k-points, the list's energies can be several meV off.", "Spins are parallel out to 2.95 Å, and opposed in 1/3 of the F–F pairs at 3.19 Å and in 2/3 at 3.53 Å. Each spin is spread over several atoms or lies between them. The spin density's absolute value adds up to 1.12 μB per formula unit, and the moments within atomic spheres, without their signs, to 0.92. The state that counts as parallel spins has a net moment of 1.00 μB per formula unit.", "This is the lowest state found from eight collinear starts. The list's distances and energies, per Po or F atom, are from rougher runs with fewer k-points, on the structure relaxed from parallel spins. With the full k-points, and relaxed only where that promised a gain, this state lies 0.3 meV per Po or F atom below parallel spins. Relaxing this order promised next to no gain, so its structure is the one to which the parallel start relaxed. The list leaves out the starts that lost their opposed spins, or that were compared only on other k-points.", "Where a spin is spread over several atoms, as here, the gap in r²SCAN was typically about half of HSE06's in our tests."]}}